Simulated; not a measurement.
{"formula": "Ca4Ir3", "space_group": "C2/c", "property": "orbital make-up of the electronic states", "method": {"name": "r²SCAN, with Löwdin's projections of the states", "program": "our DFT code", "known_error": "In our tests on 61 crystals, our DFT code and VASP agreed within 0.05 eV on a centre and 1 point on a share nine times in ten, but another choice of orbitals often changes a share by 10 to 60% of itself, and typically moves a centre by 0.1 eV, or by 0.3 for an early metal's d and 0.7 for a metal's p."}, "notes": ["Our DFT code projects the states on free atoms' orbitals, made orthogonal by Löwdin's method, and our own script averages over energy, so counts and shares are approximate.", "A shell's centre is the mean energy of the middle 80% of its filled states, over all its element's atoms, and its marks are the means around their 10% and 90% points. Its count includes its share of the bonds, so a formally empty shell has one too.", "Energies are from the Fermi level, and states are counted down to −12 eV. A shell may have gaps between its marks, so its centre is a mean and needn't be a level. Weight in a distant band can pull a mark far out, and the centre too.", "Densities of states are of both spins, and are converged to about 5%, except beside narrow peaks and in dips. Those at the Fermi level are averaged over about 0.1 eV, so beside a steep edge they take in its tail.", "The rest of the states lies in shells that aren't named, such as most elements' outer s, or in no orbital, as between the atoms. Most metals' empty p shells aren't projected on, so their neighbours' counts and shares take in part of that weight.", "The empty d shell of Ca is projected on for the shares, and not for the counts.", "The d shell of Ca is wide enough to take in part of the neighbours' states, so its weight at the Fermi level can be too high.", "These states are calculated without spin–orbit coupling, which would split Ir 5d."], "values": {"filled_shells": {"Ir 5d": {"electrons_per_atom": 8.4, "centre_eV": -2.62, "lower_mark_eV": -4.3, "upper_mark_eV": -1.0}}, "states_at_the_fermi_level_per_eV_per_atom": 0.5, "mean_states_per_eV_per_atom_in_ranges_from_the_fermi_level": {"−1.5 to 0 eV": 0.67, "−0.3 to 0 eV": 0.45, "0 to 0.3 eV": 0.49, "0 to 1.5 eV": 0.64}, "shares_at_the_fermi_level_percent": {"Ir 5d": 53, "Ca 3d": 23, "the rest": 24}, "states_at_the_fermi_level_per_eV_per_atom_of_its_element": {"Ca 3d": 0.2, "Ir 5d": 0.62}}, "structure": {"cell": {"a": 9.291, "b": 6.875, "c": 11.282, "beta": 105.04}, "sites": [["Ca", "8f", 0.0464, 0.2437, 0.4811], ["Ca", "8f", 0.2054, 0.4347, 0.7821], ["Ir", "4e", 0, 0.9366, 0.25], ["Ir", "8f", 0.2111, 0.1052, 0.9332]], "relaxed_in": "r²SCAN", "starting_structure": "a guess, made by putting other elements into another crystal's structure, and relaxing or resizing it with learned potentials"}, "ground_state": {"method": "r²SCAN", "program": "our DFT code", "energy_above_hull_meV_per_atom": 0, "magnetic_order": "none"}, "notes_on_the_results": {"notes": ["Within 1.5 eV of the Fermi level the density of states, per eV and atom and averaged over about 0.1 eV, is highest (1.48) at the lower end of that range. Within 1.5 eV of the Fermi level it is lowest (0.41) at +0.45 eV."]}, "run_times": {"this_property": ["Our DFT code, r²SCAN single point with density of states, 2 runs (14 atoms, 196 k-points, 864-point k-mesh for the density of states): 51 to 57 s each on 16 vCPUs (AMD EPYC).", "Of these, the runs added for the analysis of the shells (methods run: r²SCAN) used 14 vCPU-minutes.", "Of these, the runs added for the analysis of the Fermi level (methods run: r²SCAN) used 15 vCPU-minutes.", "A calculation may also rest on runs that weren't added for it."]}}